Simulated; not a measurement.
{"subject": "Diffusion of Cu along the coincidence interface of Ru(0001) with N-terminated WC-type TaN(0001)", "series": ["Solutes and the host's own atoms diffusing along the coincidence interface of Ru(0001) with N-terminated WC-type TaN(0001), in which the moving element changes", "Diffusion of Cu along interfaces of Ru (hcp), in which the liner or cap changes"], "method": "Plane-wave PAW r²SCAN, at a cutoff of 510 eV, with no spin–orbit coupling, zero-point energy, tunnelling or entropy. The periodic cell has 187 sites and one defect, 10.8 Å from its images. Its size is fixed, as are the atoms at its second interface, 12.3 Å away through the Ru and 10.0 Å on the other side. The perfect crystal's cell has 96 sites, and meshes that are about as dense. A learned potential proposed the defect's forms and the hops between them, some of several atoms at once, from 4.5 Å into the Ru, where heights are negative, to 1.0 Å beyond the interface. The guest wasn't tried on the sites of the TaN or inside that, where it may lie lower. An optimiser of ours then relaxed on r²SCAN's forces the forms that might be lowest, and the forms and saddles of the lowest routes, aiming at 0.03 eV/Å, on 4 k-points and with a Gaussian smearing of 0.25 eV. Those runs had no spin. It passed by those of the host's hops that the potential, corrected by the case's DFT results, put about 0.3 eV or more under their route's top. Hops in which atoms pass from site to site in a ring round the cell were left out. Each relaxed hop was traced from end to end, in steps that move no atom by more than about 1 Å, so a short one may have no points but its ends and its top. No frequencies were calculated. Each energy is a single point on 25 k-points, with a search for lower electronic states, extrapolated from a smearing of 0.15 eV. There the program solves a few k-points and interpolates to the rest, and the search's trials take a coarser mesh. The other methods are such single points on r²SCAN's deciding structures, on 25 k-points, scaled to their own volume of Ru: PBEsol (480 eV, lengths × 0.9954) and RPBE (480 eV, lengths × 1.0116). Lengths, charges and moments are r²SCAN's. A route is a chain of hops that carries Cu on without end, at least partly along the named direction, and its migration barrier is its highest point over that defect's lowest form. A guest and its vacancy or extra atom travel together, within about half the cell's width, so routes on which they part are left out. Each activation energy counts from the lowest state in its own cell, so where the interface binds the mover it can have a higher one than the crystal and still carry more. An activation energy adds the cost of forming that defect from the lowest state of Cu in the same cell, with the host's atoms taken from or given to the perfect crystal.", "known_errors": "In random cases without a gap, a second search, twice as hard and on another potential, changed the easiest direction's value by 0.03 eV on average (2% of the mean value), and by over 0.1 eV in 4 of 32, and the other direction's by 0.02 eV on average (1% of the mean value), and by over 0.1 eV in 3 of 32. In tests, mostly of metals' grain boundaries, a new search in a cell of about twice the area changed the easiest direction's value by 0.15 eV on average (8% of the mean value), and by over 0.1 eV in 7 of 12, and the other direction's by 0.13 eV on average (6% of the mean value), and by over 0.1 eV in 3 of 11. One ordered boundary or interface at 0 K isn't a real one, which is more disordered and has many routes.", "lab_check": "This sort missed its lab check, of activation energies along wires' interfaces. Differences between liners or caps were off by 0.39 eV, or 128% of their measured size. Real liners and caps are often amorphous, and ours are crystals.", "clean_interface": {"method": "r²SCAN", "surface_cells_of_wire_and_partner": [16, 13], "angle_between_their_shortest_lattice_vectors_deg": 13.9, "wire_strain_percent": 0, "partner_principal_strains_percent": [2.2, 2.2], "wire_thickness_A": 12.3, "partner_thickness_A": 10.0, "wire_atoms_in_a_full_layer": 16, "wire_atoms_added_at_the_interface": 0, "wires_outer_layers": [{"atoms": 16, "spacing_from_the_partners_first_layer_A": 1.81}], "pairs_across_the_interface": {"Ru-N": {"shortest_A": 1.97, "within_2.6_A": {"pairs_per_nm2": 18.7, "mean_A": 2.11}}, "Ru-Ta": {"shortest_A": 2.98, "within_3.79_A": {"pairs_per_nm2": 35.5, "mean_A": 3.43}}}, "work_of_separation_J_m2": 3.05, "work_of_parting_one_layer_within_the_wire_J_m2": 5.81, "found_by": "learned potentials' searches over translations and the number of the wire's atoms, with the lowest forms relaxed in r²SCAN. The orientation and termination were chosen, and the interface was kept sharp."}, "doubts": ["Some of these results are doubtful; see the notes after them."], "in_the_perfect_crystal": [{"defect": "Cu on a site", "searched": {"PET-MAD": {"starts": 5, "forms": 1}, "r²SCAN": {"forms": 1}}, "forms": [{"form": "A", "Cu": {"neighbours_A": {"Ru": [2.65, 2.65, 2.65, 2.65, 2.65, 2.65, 2.71, 2.71, 2.71, 2.71, 2.71, 2.71]}, "next_atom_beyond_those_A": 3.78, "Voronoi_volume_A3": 13.6, "from_the_nearest_Ru_site_A": 0.0, "Bader_charge_e": 0.07}, "over_the_lowest_form_eV": {"r²SCAN": 0.0}}], "lowest_form_over_the_lowest_state_of_Cu_here_eV": {"r²SCAN": 0.0, "PBEsol": 0.0, "RPBE": 0.0}}, {"defect": "Cu in place of Ru, with one Ru vacancy", "searched": {"PET-MAD": {"starts": 40, "forms": 9, "paths": 29}, "r²SCAN": {"forms": 6, "paths": 2, "further_tops_looked_at": 2}}, "forms": [{"form": "A", "Cu": {"neighbours_A": {"Ru": [2.62, 2.62, 2.65, 2.67, 2.67, 2.67, 2.67, 2.7, 2.7, 2.72, 2.72]}, "next_atom_beyond_those_A": 3.76, "Voronoi_volume_A3": 14.6, "from_the_nearest_Ru_site_A": 0.03, "Bader_charge_e": 0.06}, "emptiest_Ru_site_before_it_was_emptied": {"neighbours_A": {"Ru": [2.64, 2.64, 2.64, 2.64, 2.64, 2.64, 2.7, 2.7, 2.7, 2.7, 2.7, 2.7]}, "next_atom_beyond_those_A": 3.78, "Voronoi_volume_A3": 13.5}, "nearest_atom_to_that_site_now_A": 2.61, "Cu_to_that_A": 2.62, "over_the_lowest_form_eV": {"r²SCAN": 0.0}}, {"form": "B", "Cu": {"neighbours_A": {"Ru": [2.64, 2.64, 2.64, 2.64, 2.65, 2.65, 2.69, 2.7, 2.71, 2.72, 2.76]}, "next_atom_beyond_those_A": 3.75, "Voronoi_volume_A3": 14.6, "from_the_nearest_Ru_site_A": 0.02, "Bader_charge_e": 0.05}, "emptiest_Ru_site_before_it_was_emptied": {"neighbours_A": {"Ru": [2.64, 2.64, 2.64, 2.64, 2.64, 2.64, 2.7, 2.7, 2.7, 2.7, 2.7, 2.7]}, "next_atom_beyond_those_A": 3.78, "Voronoi_volume_A3": 13.5}, "nearest_atom_to_that_site_now_A": 2.61, "Cu_to_that_A": 2.69, "over_the_lowest_form_eV": {"r²SCAN": 0.03}}], "lowest_form_over_the_lowest_state_of_Cu_here_eV": {"r²SCAN": 2.62, "PBEsol": 2.84, "RPBE": 2.45}, "main_hops": [{"hop": 1, "between_forms": ["A", "A"], "atoms_that_move_A": [["Cu", 2.59]], "Cu_at_the_top": {"neighbours_A": {"Ru": [2.42, 2.42, 2.42, 2.42]}, "next_atom_beyond_those_A": 2.97, "Voronoi_volume_A3": 17.1, "Bader_charge_e": 0.15}, "top_over_its_two_ends_eV": {"r²SCAN": [1.29, 1.29]}, "top_over_the_lowest_form_eV": {"r²SCAN": 1.29}}, {"hop": 2, "between_forms": ["A", "B"], "atoms_that_move_A": [["Ru", 2.6]], "Ru_at_the_top": {"neighbours_A": {"Ru": [2.42, 2.45, 2.46], "Cu": [2.48]}, "next_atom_beyond_those_A": 2.92, "Voronoi_volume_A3": 17.2, "Bader_charge_e": 0.05}, "top_over_its_two_ends_eV": {"r²SCAN": [2.12, 2.09]}, "top_over_the_lowest_form_eV": {"r²SCAN": 2.12}}], "lowest_route_in_any_direction": {"hops_in_a_repeat": 6, "repeat_A": 4.26, "highest_hop": 2, "migration_barrier_eV": {"r²SCAN": 2.12, "PBEsol": 2.18, "RPBE": 1.98}}}, {"defect": "Cu as an interstitial, or on a site beside an interstitial Ru atom", "not_calculated": "The learned potential put this defect's forms, and any routes that it found, over 1 eV above another's."}], "at_the_interface": [{"defect": "Cu on a site", "searched": {"PET-MAD": {"starts": 28, "forms": 12}, "r²SCAN": {"forms": 2}}, "forms": [{"form": "A", "Cu": {"height_A": -0.84, "neighbours_A": {"N": [2.11, 2.6, 2.66], "Ru": [2.61, 2.66, 2.66, 2.67, 2.69, 2.72, 2.74, 2.82, 2.86], "Ta": [2.94]}, "next_atom_beyond_those_A": 3.68, "Voronoi_volume_A3": 12.9, "from_the_nearest_Ru_site_A": 0.05, "Bader_charge_e": 0.33}, "over_the_lowest_form_eV": {"r²SCAN": 0.0}}, {"form": "B", "Cu": {"height_A": -0.87, "neighbours_A": {"N": [2.15]}, "next_atom_beyond_those_A": 2.58, "Voronoi_volume_A3": 12.8, "from_the_nearest_Ru_site_A": 0.08, "Bader_charge_e": 0.34}, "over_the_lowest_form_eV": {"r²SCAN": 0.02}}], "lowest_form_over_the_lowest_state_of_Cu_here_eV": {"r²SCAN": 0.0, "PBEsol": 0.0, "RPBE": 0.0}}, {"defect": "Cu in place of Ru, with one Ru vacancy", "searched": {"PET-MAD": {"starts": 290, "forms": 258, "paths": 230}, "r²SCAN": {"forms": 20, "paths": 17, "further_tops_looked_at": 1}}, "forms": [{"form": "A", "Cu": {"height_A": -0.84, "neighbours_A": {"N": [2.14, 2.58, 2.65], "Ru": [2.62, 2.65, 2.66, 2.66, 2.67, 2.72, 2.72, 2.81, 2.93], "Ta": [2.94]}, "next_atom_beyond_those_A": 3.64, "Voronoi_volume_A3": 12.9, "from_the_nearest_Ru_site_A": 0.05, "Bader_charge_e": 0.33}, "emptiest_Ru_site_before_it_was_emptied": {"height_A": -0.93, "neighbours_A": {"N": [2.17, 2.75, 2.81], "Ru": [2.53, 2.56, 2.6, 2.62, 2.67, 2.7, 2.7, 2.73, 2.75]}, "next_atom_beyond_those_A": 3.38, "Voronoi_volume_A3": 12.7}, "nearest_atom_to_that_site_now_A": 2.24, "Cu_to_that_A": 4.61, "over_the_lowest_form_eV": {"r²SCAN": 0.0}}, {"form": "B", "Cu": {"height_A": -0.84, "neighbours_A": {"N": [2.16, 2.5, 2.7], "Ru": [2.62, 2.63, 2.63, 2.68, 2.69, 2.72, 2.76, 2.81, 2.86], "Ta": [2.94]}, "next_atom_beyond_those_A": 3.61, "Voronoi_volume_A3": 12.9, "from_the_nearest_Ru_site_A": 0.14, "Bader_charge_e": 0.33}, "emptiest_Ru_site_before_it_was_emptied": {"height_A": -0.93, "neighbours_A": {"N": [2.17, 2.75, 2.81], "Ru": [2.53, 2.56, 2.6, 2.62, 2.67, 2.7, 2.7, 2.73, 2.75]}, "next_atom_beyond_those_A": 3.38, "Voronoi_volume_A3": 12.7}, "nearest_atom_to_that_site_now_A": 2.23, "Cu_to_that_A": 4.82, "over_the_lowest_form_eV": {"r²SCAN": 0.02}}, {"form": "C", "Cu": {"height_A": -0.8, "neighbours_A": {"N": [2.19, 2.26]}, "next_atom_beyond_those_A": 2.63, "Voronoi_volume_A3": 13.6, "from_the_nearest_Ru_site_A": 0.09, "Bader_charge_e": 0.35}, "emptiest_Ru_site_before_it_was_emptied": {"height_A": -0.93, "neighbours_A": {"N": [2.17, 2.75, 2.81], "Ru": [2.53, 2.56, 2.6, 2.62, 2.67, 2.7, 2.7, 2.73, 2.75]}, "next_atom_beyond_those_A": 3.38, "Voronoi_volume_A3": 12.7}, "nearest_atom_to_that_site_now_A": 2.22, "Cu_to_that_A": 2.81, "over_the_lowest_form_eV": {"r²SCAN": 0.05}}, {"form": "D", "Cu": {"height_A": -0.83, "neighbours_A": {"N": [2.04]}, "next_atom_beyond_those_A": 2.6, "Voronoi_volume_A3": 13.8, "from_the_nearest_Ru_site_A": 0.09, "Bader_charge_e": 0.33}, "emptiest_Ru_site_before_it_was_emptied": {"height_A": -0.87, "neighbours_A": {"N": [2.12, 2.66, 2.72], "Ru": [2.59, 2.61, 2.63, 2.64, 2.68, 2.74, 2.77, 2.77, 2.81], "Ta": [2.98]}, "next_atom_beyond_those_A": 3.66, "Voronoi_volume_A3": 12.8}, "nearest_atom_to_that_site_now_A": 2.15, "Cu_to_that_A": 2.7, "over_the_lowest_form_eV": {"r²SCAN": 0.37}}, {"form": "E", "Cu": {"height_A": -0.82, "neighbours_A": {"N": [2.07]}, "next_atom_beyond_those_A": 2.53, "Voronoi_volume_A3": 13.6, "from_the_nearest_Ru_site_A": 0.18, "Bader_charge_e": 0.34}, "emptiest_Ru_site_before_it_was_emptied": {"height_A": -0.87, "neighbours_A": {"N": [2.12, 2.66, 2.72], "Ru": [2.59, 2.61, 2.63, 2.64, 2.68, 2.74, 2.77, 2.77, 2.81], "Ta": [2.98]}, "next_atom_beyond_those_A": 3.66, "Voronoi_volume_A3": 12.8}, "nearest_atom_to_that_site_now_A": 2.16, "Cu_to_that_A": 2.61, "over_the_lowest_form_eV": {"r²SCAN": 0.39}}, {"form": "F", "Cu": {"height_A": -0.86, "neighbours_A": {"N": [1.93]}, "next_atom_beyond_those_A": 2.61, "Voronoi_volume_A3": 13.6, "from_the_nearest_Ru_site_A": 0.12, "Bader_charge_e": 0.3}, "emptiest_Ru_site_before_it_was_emptied": {"height_A": -0.87, "neighbours_A": {"N": [2.12, 2.66, 2.72], "Ru": [2.59, 2.61, 2.63, 2.64, 2.68, 2.74, 2.77, 2.77, 2.81], "Ta": [2.98]}, "next_atom_beyond_those_A": 3.66, "Voronoi_volume_A3": 12.8}, "nearest_atom_to_that_site_now_A": 2.16, "Cu_to_that_A": 2.73, "over_the_lowest_form_eV": {"r²SCAN": 0.56}}, {"form": "G", "Cu": {"height_A": -0.82, "neighbours_A": {"N": [2.2, 2.46, 2.55], "Ru": [2.64, 2.65, 2.66, 2.66, 2.71, 2.73, 2.79, 2.82], "Ta": [2.89]}, "next_atom_beyond_those_A": 3.7, "Voronoi_volume_A3": 13.7, "from_the_nearest_Ru_site_A": 0.16, "Bader_charge_e": 0.35}, "emptiest_Ru_site_before_it_was_emptied": {"height_A": -0.94, "neighbours_A": {"N": [2.0]}, "next_atom_beyond_those_A": 2.55, "Voronoi_volume_A3": 12.8}, "nearest_atom_to_that_site_now_A": 1.96, "Cu_to_that_A": 2.85, "over_the_lowest_form_eV": {"r²SCAN": 0.95}}], "lowest_form_over_the_lowest_state_of_Cu_here_eV": {"r²SCAN": 0.52, "PBEsol": 0.74, "RPBE": 0.39}, "main_hops": [{"hop": 1, "between_forms": ["F", "G"], "atoms_that_move_A": [["Cu", 2.84]], "Cu_at_the_top": {"height_A": -0.63, "neighbours_A": {"N": [2.03, 2.28, 2.58], "Ru": [2.44, 2.49, 2.51]}, "next_atom_beyond_those_A": 2.99, "Voronoi_volume_A3": 14.9, "Bader_charge_e": 0.48}, "top_over_its_two_ends_eV": {"r²SCAN": [1.12, 0.74]}, "top_over_the_lowest_form_eV": {"r²SCAN": 1.69}}, {"hop": 2, "between_forms": ["one that isn't listed", "C"], "atoms_that_move_A": [["Ru", 2.66]], "Ru_at_the_top": {"height_A": -0.9, "neighbours_A": {"N": [1.92]}, "next_atom_beyond_those_A": 2.39, "Voronoi_volume_A3": 15.5, "Bader_charge_e": 0.41, "moment_muB": 1.05}, "top_over_the_lowest_form_eV": {"r²SCAN": 1.93}}, {"hop": 3, "between_forms": ["D", "E"], "atoms_that_move_A": [["Ru", 2.75]], "Ru_at_the_top": {"height_A": -0.8, "neighbours_A": {"N": [1.96]}, "next_atom_beyond_those_A": 2.41, "Voronoi_volume_A3": 15.5, "Bader_charge_e": 0.45, "moment_muB": 1.11}, "top_over_its_two_ends_eV": {"r²SCAN": [1.63, 1.62]}, "top_over_the_lowest_form_eV": {"r²SCAN": 2.0}}, {"hop": 4, "between_forms": ["F", "one that isn't listed"], "atoms_that_move_A": [["Ru", 2.55]], "Ru_at_the_top": {"height_A": -0.88, "neighbours_A": {"N": [1.9]}, "next_atom_beyond_those_A": 2.38, "Voronoi_volume_A3": 15.8, "Bader_charge_e": 0.41, "moment_muB": 1.03}, "top_over_the_lowest_form_eV": {"r²SCAN": 2.03}}], "lowest_route_along_[2-1-10]": {"hops_in_a_repeat": 32, "repeat_A": {"[2-1-10]": 5.41, "[01-10]": 9.37}, "highest_hop": 4, "migration_barrier_eV": {"r²SCAN": 2.03, "PBEsol": 2.22, "RPBE": 1.94}}, "lowest_route_along_[01-10]": {"hops_in_a_repeat": 32, "repeat_A": {"[2-1-10]": 5.41, "[01-10]": 9.37}, "highest_hop": 4, "migration_barrier_eV": {"r²SCAN": 2.03, "PBEsol": 2.22, "RPBE": 1.94}}}, {"defect": "Cu as an interstitial, or on a site beside an interstitial Ru atom", "not_calculated": "The learned potential put this defect's forms, and any routes that it found, over 1 eV above another's."}], "result": {"in the perfect crystal": {"carried_in_r²SCAN_by": "Cu in place of Ru, with one Ru vacancy", "activation_energy_eV": {"r²SCAN": 4.74, "PBEsol": 5.02, "RPBE": 4.43}}, "along [2-1-10]": {"carried_in_r²SCAN_by": "Cu in place of Ru, with one Ru vacancy", "activation_energy_eV": {"r²SCAN": 2.54, "PBEsol": 2.96, "RPBE": 2.34}}, "along [01-10]": {"carried_in_r²SCAN_by": "Cu in place of Ru, with one Ru vacancy", "activation_energy_eV": {"r²SCAN": 2.54, "PBEsol": 2.96, "RPBE": 2.34}}, "easiest_top_over_the_lowest_state_in_the_perfect_crystal_eV": {"r²SCAN": 1.64, "PBEsol": 2.1, "RPBE": 1.5}, "easiest_direction_less_the_perfect_crystal_eV": {"r²SCAN": -2.2, "PBEsol": -2.06, "RPBE": -2.1}, "with_the_segregation_energy_counted": {"about": "That difference plus the segregation energy is the change in the activation energy of the flux of Cu, while it's dilute and in equilibrium with the perfect crystal. A strongly bound one soon fills its sites, and then gains less.", "easiest_direction_less_the_perfect_crystal_eV": {"r²SCAN": -3.1, "PBEsol": -2.92, "RPBE": -2.94}, "agreement": "The methods agree on the sign. In r²SCAN, PBEsol and RPBE that flux has a lower activation energy along the interface. They span 0.18 eV, or 6% of the largest."}, "log10_rates": {"about": "The common logarithm of (kT/h) exp(−E/kT), per second, with that activation energy as E. The prefactor is assumed, and entropies and correlation are left out, so it may be off by a few powers of ten.", "at_100_C": {"easiest direction": {"r²SCAN": -21.4, "PBEsol": -27.1, "RPBE": -18.7, "spread": 8.4}, "perfect crystal": {"r²SCAN": -51.1, "PBEsol": -54.9, "RPBE": -46.9, "spread": 8.0}}, "at_400_C": {"easiest direction": {"r²SCAN": -5.9, "PBEsol": -9.0, "RPBE": -4.4, "spread": 4.6}, "perfect crystal": {"r²SCAN": -22.3, "PBEsol": -24.4, "RPBE": -20.0, "spread": 4.4}}}}, "structures": {"of": "Cu in place of Ru, with one Ru vacancy, at the interface, relaxed in r²SCAN", "cell_A": [[10.8172, 0.0, 0.0], [-5.4086, 9.368, 0.0], [-5.4086, 3.1227, 22.3276]], "interface_at_z_A": 11.16, "symbols": "Ta Ta Ta Ta Ta Ta Ta Ta Ta Ta Ta Ta Ta N N N N N N N N N N N N N Ru Ru Ru Ru Ru Ru Ru Ru Ru Ru Ru Ru Ru Ru Ru Ru N N N N N N N N N N N N N Ta Ta Ta Ta Ta Ta Ta Ta Ta Ta Ta Ta Ta N N N N N N N N N N N N N Ta Ta Ta Ta Ta Ta Ta Ta Ta Ta Ta Ta Ta N N N N N N N N N N N N N Ru Ru Ru Ru Ru Ru Ru Ru Ru Ru Ru Ru Ru Ru Ru Ru Ru Ru Ru Ru Ru Ru Ru Ru Ru Ru Ru Ru Ru Ru Ru Ru Ru Ru Ru Ru Ru Ru Ru Ru Ru Ru Ru Ru Ru Ru Ru Ru Ru Ru Ru Ru Ru Ru Ru Ru Ru Ru Ru Ru Ru Ru Ru Ru Ru Ru Ru Ru Ru Ru Ru Ru Ru Ru Ru Ru Ru Ru Cu", "lowest_form_A": [[-6.67, 8.16, 19.03], [-4.58, 6.02, 19.01], [-3.72, 8.9, 19.03], [-2.51, 3.83, 19.01], [-1.65, 6.72, 19.01], [-0.82, 9.62, 19.02], [-5.82, 11.03, 19.02], [0.41, 4.53, 19.03], [1.24, 7.45, 19.03], [-8.73, 10.32, 19.03], [-2.92, 11.77, 19.06], [3.3, 5.28, 19.02], [5.38, 3.14, 19.03], [-4.97, 7.68, 20.16], [-2.92, 5.52, 20.11], [-2.04, 8.37, 20.16], [-0.89, 3.34, 20.16], [-0.02, 6.23, 20.16], [0.83, 9.14, 20.27], [-4.19, 10.52, 20.27], [2.05, 4.13, 20.27], [2.89, 6.96, 20.27], [-7.06, 9.83, 20.27], [-1.19, 11.28, 20.27], [-5.82, 4.86, 20.16], [-9.16, 12.03, 20.16], [3.92, 3.11, 22.01], [2.55, 5.54, 21.94], [1.13, 7.89, 22.0], [-0.23, 10.15, 21.94], [-4.21, 3.13, 22.05], [-5.6, 5.44, 22.06], [-6.99, 7.84, 22.0], [-8.3, 10.2, 22.0], [-1.51, 3.24, 22.06], [-2.92, 5.52, 22.1], [-4.34, 7.84, 22.05], [-5.66, 10.25, 21.94], [1.16, 3.28, 22.01], [-0.2, 5.6, 22.05], [-1.64, 7.88, 22.06], [-3.02, 10.18, 22.01], [-4.93, 7.66, 12.12], [-2.91, 5.49, 12.16], [-2.03, 8.32, 12.14], [-0.86, 3.32, 12.12], [-0.0, 6.15, 12.13], [0.85, 9.09, 12.01], [-4.15, 10.48, 12.03], [2.08, 4.05, 11.99], [2.94, 6.91, 12.0], [-7.02, 9.79, 11.97], [4.2, 1.81, 12.02], [5.03, 4.76, 12.06], [7.08, 2.58, 12.08], [-6.64, 8.12, 13.24], [-4.58, 5.97, 13.26], [-3.71, 8.85, 13.27], [-2.5, 3.78, 13.25], [-1.64, 6.67, 13.27], [-0.8, 9.56, 13.26], [-5.81, 10.99, 13.24], [0.44, 4.49, 13.26], [1.27, 7.4, 13.24], [2.11, 10.27, 13.24], [2.52, 2.35, 13.19], [3.34, 5.23, 13.21], [5.4, 3.07, 13.22], [-4.99, 7.66, 14.74], [-2.91, 5.49, 14.75], [-2.06, 8.38, 14.75], [-0.82, 3.31, 14.74], [0.02, 6.2, 14.74], [0.86, 9.1, 14.72], [-4.14, 10.53, 14.72], [2.09, 4.04, 14.71], [2.92, 6.93, 14.71], [-7.06, 9.81, 14.71], [-1.24, 11.26, 14.72], [4.99, 4.77, 14.72], [-3.74, 2.6, 14.73], [-6.65, 8.14, 16.14], [-4.58, 5.98, 16.13], [-3.73, 8.86, 16.14], [-2.49, 3.81, 16.13], [-1.65, 6.7, 16.14], [-0.82, 9.59, 16.14], [-5.81, 11.02, 16.14], [0.42, 4.53, 16.14], [1.26, 7.42, 16.13], [2.09, 10.3, 16.13], [2.5, 2.38, 16.13], [3.33, 5.26, 16.12], [5.41, 3.1, 16.13], [-4.99, 7.67, 17.54], [-2.91, 5.5, 17.52], [-2.06, 8.4, 17.54], [-0.83, 3.33, 17.53], [0.01, 6.23, 17.54], [0.84, 9.12, 17.56], [-4.15, 10.55, 17.56], [2.08, 4.06, 17.56], [2.9, 6.95, 17.55], [-7.07, 9.82, 17.56], [-1.25, 11.28, 17.56], [4.98, 4.79, 17.53], [-3.75, 2.62, 17.54], [7.91, 0.85, 1.77], [6.57, 3.19, 1.76], [5.19, 5.53, 1.76], [3.83, 7.87, 1.75], [-0.23, 0.84, 1.79], [-1.56, 3.2, 1.76], [-2.92, 5.54, 1.74], [-4.29, 7.86, 1.76], [2.48, 0.85, 1.8], [1.14, 3.2, 1.8], [-0.22, 5.56, 1.76], [-1.57, 7.88, 1.76], [5.2, 0.85, 1.79], [3.84, 3.19, 1.81], [2.48, 5.55, 1.79], [1.13, 7.89, 1.76], [3.84, 9.45, 3.91], [7.9, 2.42, 3.89], [6.53, 4.76, 3.89], [5.18, 7.11, 3.89], [-4.28, 9.46, 3.91], [-0.22, 2.43, 3.92], [-1.57, 4.77, 3.88], [-2.93, 7.12, 3.87], [-1.58, 9.47, 3.93], [2.48, 2.43, 3.94], [1.13, 4.77, 3.93], [-0.22, 7.12, 3.89], [1.13, 9.46, 3.91], [5.18, 2.43, 3.93], [3.82, 4.76, 3.92], [2.47, 7.12, 3.93], [2.47, 10.26, 6.06], [6.53, 3.23, 6.06], [5.17, 5.57, 6.06], [3.82, 7.91, 6.05], [-5.64, 10.25, 6.06], [-1.59, 3.23, 6.04], [-2.94, 5.57, 6.03], [-4.29, 7.91, 6.05], [-2.94, 10.26, 6.08], [1.12, 3.23, 6.09], [-0.23, 5.58, 6.05], [-1.59, 7.92, 6.05], [-0.23, 10.26, 6.08], [3.83, 3.23, 6.12], [2.47, 5.58, 6.08], [1.12, 7.92, 6.06], [3.81, 9.5, 8.18], [7.88, 2.44, 8.17], [6.51, 4.8, 8.15], [5.16, 7.16, 8.16], [-4.31, 9.49, 8.21], [-0.25, 2.44, 8.19], [-1.59, 4.81, 8.13], [-2.95, 7.14, 8.14], [-1.59, 9.51, 8.2], [2.49, 2.49, 8.23], [1.12, 4.81, 8.2], [-0.24, 7.15, 8.15], [1.13, 9.49, 8.19], [5.15, 2.47, 8.24], [3.81, 4.77, 8.23], [2.46, 7.18, 8.22], [6.59, 3.2, 10.28], [5.2, 5.49, 10.23], [3.82, 7.88, 10.31], [-5.64, 10.32, 10.34], [-1.49, 3.33, 10.23], [-2.93, 5.57, 10.18], [-4.36, 7.86, 10.22], [-3.03, 10.3, 10.28], [1.16, 3.34, 10.28], [-0.24, 5.69, 10.2], [-1.69, 7.96, 10.21], [-0.42, 10.31, 10.36], [2.46, 5.63, 10.32], [1.03, 7.98, 10.3], [2.52, 10.26, 10.32]], "top_of_the_easiest_route_A": [[-6.67, 8.16, 19.03], [-4.58, 6.02, 19.01], [-3.72, 8.9, 19.03], [-2.51, 3.83, 19.01], [-1.65, 6.72, 19.01], [-0.82, 9.62, 19.02], [-5.82, 11.03, 19.02], [0.41, 4.53, 19.03], [1.24, 7.45, 19.03], [-8.73, 10.32, 19.03], [-2.92, 11.77, 19.06], [3.3, 5.28, 19.02], [5.38, 3.14, 19.03], [-4.97, 7.68, 20.16], [-2.92, 5.52, 20.11], [-2.04, 8.37, 20.16], [-0.89, 3.34, 20.16], [-0.02, 6.23, 20.16], [0.83, 9.14, 20.27], [-4.19, 10.52, 20.27], [2.05, 4.13, 20.27], [2.89, 6.96, 20.27], [-7.06, 9.83, 20.27], [-1.19, 11.28, 20.27], [-5.82, 4.86, 20.16], [-9.16, 12.03, 20.16], [3.92, 3.11, 22.01], [2.55, 5.54, 21.94], [1.13, 7.89, 22.0], [-0.23, 10.15, 21.94], [-4.21, 3.13, 22.05], [-5.6, 5.44, 22.06], [-6.99, 7.84, 22.0], [-8.3, 10.2, 22.0], [-1.51, 3.24, 22.06], [-2.92, 5.52, 22.1], [-4.34, 7.84, 22.05], [-5.66, 10.25, 21.94], [1.16, 3.28, 22.01], [-0.2, 5.6, 22.05], [-1.64, 7.88, 22.06], [-3.02, 10.18, 22.01], [-5.0, 7.66, 12.09], [-2.91, 5.5, 12.15], [-2.06, 8.35, 12.12], [-0.89, 3.33, 12.12], [-0.01, 6.17, 12.11], [0.81, 9.1, 11.99], [-4.21, 10.52, 12.03], [2.04, 4.02, 12.04], [2.87, 6.93, 12.1], [-7.07, 9.83, 11.97], [4.18, 1.91, 12.03], [4.98, 4.8, 12.09], [7.02, 2.65, 12.13], [-6.66, 8.15, 13.23], [-4.59, 5.99, 13.26], [-3.74, 8.87, 13.25], [-2.52, 3.81, 13.26], [-1.66, 6.7, 13.26], [-0.83, 9.59, 13.25], [-5.84, 11.01, 13.26], [0.41, 4.51, 13.24], [1.23, 7.43, 13.25], [2.07, 10.3, 13.23], [2.49, 2.36, 13.24], [3.31, 5.24, 13.23], [5.38, 3.11, 13.28], [-5.0, 7.67, 14.73], [-2.92, 5.51, 14.75], [-2.07, 8.4, 14.74], [-0.84, 3.33, 14.75], [0.0, 6.22, 14.74], [0.83, 9.12, 14.72], [-4.16, 10.54, 14.73], [2.07, 4.05, 14.73], [2.9, 6.95, 14.73], [-7.08, 9.82, 14.72], [-1.26, 11.27, 14.74], [4.97, 4.79, 14.74], [-3.76, 2.62, 14.74], [-6.66, 8.15, 16.13], [-4.59, 5.99, 16.13], [-3.75, 8.88, 16.14], [-2.5, 3.82, 16.14], [-1.67, 6.71, 16.14], [-0.84, 9.6, 16.14], [-5.83, 11.03, 16.14], [0.41, 4.54, 16.14], [1.24, 7.43, 16.14], [2.07, 10.31, 16.14], [2.49, 2.38, 16.15], [3.32, 5.27, 16.13], [5.4, 3.11, 16.14], [-5.0, 7.68, 17.54], [-2.92, 5.51, 17.52], [-2.07, 8.41, 17.54], [-0.83, 3.33, 17.54], [0.0, 6.23, 17.54], [0.83, 9.13, 17.56], [-4.16, 10.56, 17.56], [2.07, 4.06, 17.56], [2.9, 6.96, 17.56], [-7.08, 9.83, 17.56], [-1.26, 11.29, 17.56], [4.97, 4.8, 17.54], [-3.75, 2.63, 17.54], [7.92, 0.84, 1.75], [6.57, 3.18, 1.76], [5.2, 5.52, 1.76], [3.84, 7.86, 1.76], [-0.22, 0.84, 1.79], [-1.56, 3.19, 1.75], [-2.92, 5.53, 1.74], [-4.29, 7.86, 1.76], [2.49, 0.84, 1.8], [1.15, 3.19, 1.8], [-0.21, 5.56, 1.76], [-1.57, 7.88, 1.76], [5.21, 0.84, 1.79], [3.85, 3.18, 1.8], [2.5, 5.54, 1.8], [1.14, 7.89, 1.75], [3.85, 9.43, 3.9], [7.91, 2.4, 3.88], [6.56, 4.75, 3.87], [5.19, 7.08, 3.91], [-4.26, 9.44, 3.92], [-0.2, 2.41, 3.9], [-1.55, 4.76, 3.86], [-2.92, 7.1, 3.88], [-1.56, 9.45, 3.91], [2.5, 2.42, 3.94], [1.14, 4.76, 3.9], [-0.22, 7.11, 3.88], [1.15, 9.46, 3.91], [5.2, 2.42, 3.92], [3.85, 4.75, 3.92], [2.49, 7.1, 3.93], [2.51, 10.22, 6.06], [6.56, 3.2, 6.04], [5.2, 5.54, 6.09], [3.86, 7.89, 6.06], [-5.62, 10.22, 6.06], [-1.55, 3.21, 6.03], [-2.91, 5.55, 6.02], [-4.27, 7.89, 6.04], [-2.92, 10.23, 6.08], [1.15, 3.21, 6.07], [-0.2, 5.56, 6.04], [-1.57, 7.89, 6.04], [-0.19, 10.24, 6.07], [3.86, 3.21, 6.06], [2.5, 5.54, 6.06], [1.11, 7.92, 6.0], [3.87, 9.43, 8.18], [7.93, 2.41, 8.14], [6.6, 4.75, 8.15], [5.13, 7.08, 8.26], [-4.28, 9.47, 8.2], [-0.2, 2.43, 8.17], [-1.54, 4.78, 8.12], [-2.93, 7.11, 8.14], [-1.54, 9.46, 8.18], [2.51, 2.46, 8.22], [1.18, 4.79, 8.18], [-0.21, 7.12, 8.14], [1.16, 9.47, 8.2], [5.22, 2.44, 8.21], [3.85, 4.84, 8.22], [2.48, 7.12, 8.11], [2.61, 10.22, 10.28], [6.72, 3.08, 10.23], [-5.52, 10.39, 10.38], [-1.46, 3.28, 10.21], [-2.83, 5.55, 10.19], [-4.31, 7.9, 10.27], [-2.94, 10.25, 10.2], [1.24, 3.33, 10.28], [-0.19, 5.65, 10.2], [-1.66, 7.93, 10.22], [-0.23, 10.26, 10.32], [3.9, 3.13, 10.31], [3.3, 6.57, 10.28], [1.06, 7.96, 10.25], [5.44, 5.34, 10.31]]}, "notes_on_the_results": {"doubts": ["For Cu in place of Ru, with one Ru vacancy, at the interface: the final single point at its highest point along [2-1-10] is magnetic, which lowers it by 0.05 eV in r²SCAN, and it wasn't relaxed in that state.", "For Cu in place of Ru, with one Ru vacancy, at the interface: the final single point at its highest point along [01-10] is magnetic, which lowers it by 0.05 eV in r²SCAN, and it wasn't relaxed in that state."]}, "run_times": ["search for forms and paths on the learned potential PET-MAD, 13 runs (95 to 187 atoms): 2 to 3,589 s each on 8 vCPUs (AMD EPYC, Intel Xeon).", "search for forms and paths on the learned potential PET-MAD, 2 runs (186 to 188 atoms): 2,845 to 8,994 s each on 16 vCPUs (AMD EPYC, Intel Xeon).", "force constants on the learned potential PET-MAD, from which DFT's optimiser starts, 12 runs (186 to 187 atoms): 78 to 595 s each on 8 vCPUs (AMD EPYC, Intel Xeon).", "r²SCAN relaxations of forms, paths and saddles in the DFT code, 13 runs (186 to 187 atoms): 42 to 177 s each on one H100.", "r²SCAN single point, with a search for lower electronic states, in the DFT code, 13 runs (186 to 187 atoms): 90 to 112 s each on one H100.", "PBEsol stresses of the perfect crystal, for its lattice, in the DFT code (2 atoms): 13 s on 16 vCPUs (AMD EPYC).", "PBEsol single point, with a search for lower electronic states, in the DFT code, 6 runs (186 to 187 atoms): 42 to 56 s each on one H100.", "RPBE stresses of the perfect crystal, for its lattice, in the DFT code (2 atoms): 13 s on 16 vCPUs (AMD EPYC).", "RPBE single point, with a search for lower electronic states, in the DFT code, 6 runs (186 to 187 atoms): 46 to 84 s each on one H100.", "r²SCAN single point, with a search for lower electronic states, in the DFT code (187 atoms): 135 s on one H200.", "PBEsol single point, with a search for lower electronic states, in the DFT code (187 atoms): 78 s on one H200.", "RPBE single point, with a search for lower electronic states, in the DFT code (187 atoms): 97 s on one H200.", "r²SCAN relaxations of forms, paths and saddles in the DFT code, 7 runs (95 to 96 atoms): 172 to 1,282 s each on 8 vCPUs (AMD EPYC, Intel Xeon).", "r²SCAN single point, with a search for lower electronic states, in the DFT code, 6 runs (95 to 96 atoms): 584 to 2,326 s each on 8 vCPUs (AMD EPYC, Intel Xeon).", "PBEsol single point, with a search for lower electronic states, in the DFT code, 5 runs (95 to 96 atoms): 355 to 711 s each on 8 vCPUs (AMD EPYC, Intel Xeon).", "RPBE single point, with a search for lower electronic states, in the DFT code, 5 runs (95 to 96 atoms): 338 to 1,721 s each on 8 vCPUs (AMD EPYC, Intel Xeon)."]}